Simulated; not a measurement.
{"series": "Adsorption of H2S on layered materials", "what_changes": "the material", "about": "These values are gathered from the members' own records, and the series may have further members that aren't given here. A pair of members is compared in the methods that have both. The methods disagree on it if two put it in opposite orders, each by more than any stated margin, and it's otherwise too close to tell if one is within that margin. Signs are counted likewise. A percentage is null where the mean size is within the margin. Agreement between methods doesn't show that they're right.", "quantities": [{"quantity": "adsorption energy, in eV", "methods_and_checks": ["Plane-wave PAW DFT, with one adsorbate in a periodic slab's cell. A learned potential proposed the poses, r²SCAN+rVV10 relaxed the best, and the other functionals took its lowest structure, which they relaxed again on metals and left as it was elsewhere, so another form may be lower in them. Each value is for the lowest structure found in which the adsorbate stays whole, counted from the clean slab and the free adsorbate, and is negative for binding. A member that reacted in every start, or in effect in its lowest structure, is missing. Reactions weren't searched for and no barrier was calculated, so a member with no remark on a lower product may be only metastable too. Members can also differ in their cell, as each one's coverage shows, and unlike surfaces in their slab's thickness and in how fully they're ended."], "members": [{"member": "a free sheet of graphene", "note": "0.8 per nm²; no bond to the surface; its class is unchecked against measurements", "r²SCAN+rVV10": -0.17, "rev-vdW-DF2": -0.17, "RPBE-D3": -0.18}, {"member": "graphite(0001)", "note": "0.8 per nm²; no bond to the surface; its class is unchecked against measurements", "r²SCAN+rVV10": -0.19, "rev-vdW-DF2": -0.18, "RPBE-D3": -0.19}, {"member": "a free monolayer of h-BN", "note": "0.7 per nm²; no bond to the surface; its class is unchecked against measurements", "r²SCAN+rVV10": -0.17, "rev-vdW-DF2": -0.17, "RPBE-D3": -0.17, "HSE06-D3": -0.19, "ωB97M-V": -0.19}, {"member": "a free monolayer of MoS₂", "note": "0.7 per nm²; no bond to the surface; its class is unchecked against measurements", "r²SCAN+rVV10": -0.16, "rev-vdW-DF2": -0.17, "RPBE-D3": -0.18, "HSE06-D3": -0.25, "ωB97M-V": -0.19}, {"member": "a free monolayer of MoSe₂", "note": "0.7 per nm²; no bond to the surface; its class is unchecked against measurements", "r²SCAN+rVV10": -0.16, "rev-vdW-DF2": -0.16, "RPBE-D3": -0.19, "HSE06-D3": -0.26, "ωB97M-V": -0.19}, {"member": "a free monolayer of WS₂", "note": "0.7 per nm²; no bond to the surface; its class is unchecked against measurements", "r²SCAN+rVV10": -0.16, "rev-vdW-DF2": -0.17, "RPBE-D3": -0.19, "HSE06-D3": -0.26, "ωB97M-V": -0.19}, {"member": "a free monolayer of WSe₂", "note": "0.7 per nm²; no bond to the surface; its class is unchecked against measurements", "r²SCAN+rVV10": -0.16, "rev-vdW-DF2": -0.16, "RPBE-D3": -0.2, "HSE06-D3": -0.27, "ωB97M-V": -0.19}], "agreement": {"margin": 0.05, "all methods": {"on_each_member's_sign": {"agree": 7, "disagree": 0}, "on_each_pair's_order": {"agree": 0, "disagree": 0, "too_close_to_tell": 21}}, "rev-vdW-DF2 against r²SCAN+rVV10": {"on_each_member's_sign": {"agree": 7, "disagree": 0}, "on_each_pair's_order": {"agree": 0, "disagree": 0, "too_close_to_tell": 21}, "mean_difference": -0.00143, "mean_absolute_difference_as_percent_of_the_mean_size": 2.6, "mean_absolute_difference_in_changes_between_members_as_percent_of_their_mean_size": null}, "RPBE-D3 against r²SCAN+rVV10": {"on_each_member's_sign": {"agree": 7, "disagree": 0}, "on_each_pair's_order": {"agree": 0, "disagree": 0, "too_close_to_tell": 21}, "mean_difference": -0.0186, "mean_absolute_difference_as_percent_of_the_mean_size": 11.1, "mean_absolute_difference_in_changes_between_members_as_percent_of_their_mean_size": null}, "HSE06-D3 against r²SCAN+rVV10": {"on_each_member's_sign": {"agree": 5, "disagree": 0}, "on_each_pair's_order": {"agree": 0, "disagree": 0, "too_close_to_tell": 10}, "mean_difference": -0.084, "mean_absolute_difference_as_percent_of_the_mean_size": 51.9, "mean_absolute_difference_in_changes_between_members_as_percent_of_their_mean_size": null}, "ωB97M-V against r²SCAN+rVV10": {"on_each_member's_sign": {"agree": 5, "disagree": 0}, "on_each_pair's_order": {"agree": 0, "disagree": 0, "too_close_to_tell": 10}, "mean_difference": -0.028, "mean_absolute_difference_as_percent_of_the_mean_size": 17.3, "mean_absolute_difference_in_changes_between_members_as_percent_of_their_mean_size": null}}}]}